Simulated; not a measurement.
{"film": "amorphous In–Mg oxide (In:Mg = 5:1)", "defect": "an oxygen vacancy", "series": "Oxygen vacancies in amorphous In–Mg oxide (In:Mg = 5:1), from site to site", "method": "Plane-wave PAW DFT in our DFT code, at the one k-point (¼, ¼, ¼) and at the film's own fixed lattice. r²SCAN found the structures, with the middle of a smooth cutoff at 330 eV in the searches and then at 540 eV. HSE06, DD-PBE0 and HISS are single points at those structures, at 510 eV. DD-PBE0 has 1/ε∞ = 0.254 of exact exchange, by the film's calculated ε∞, and HISS is a double range-separated hybrid. An even number of electrons was relaxed without spin, and then tested for a lower magnetic state in r²SCAN, but in the hybrids only at saddles with a narrow gap. \"HSE06, relaxed\" is no single point, but has each structure converged again in HSE06. At each charge DFT relaxed starting structures about the site, and for a full shell that stayed there a learned potential proposed more. The lowest form at the site was taken, which needn't be the lowest in the cell. Where hops were searched, it then settled, step by step, into any lower minimum that it reaches with its electrons kept, either over less than 0.2 eV or, if that minimum is no hop away, by a way no higher than its lowest hop. Values are for the settled form unless they say otherwise. A vacancy lies at that O site of the perfect film which is left over when all O are matched to those by the least movement, so it can move while trapped electrons stay on some of the same metals. An ionised one often settles at another site, and its main level then includes that move. Annealing, which wasn't done, would let an ionised one find lower sites and the glass close up further about it, and so raise its levels. Where no other start held two electrons, some moved metals or an O by 1 to 3 Å to make room for them, and how fast such a form arises is unknown. A hop moves an O or H by over 1.5 Å to another site, or changes what an H is bonded to. It keeps any trapped electrons at every minimum and saddle on its way, and in r²SCAN has a barrier back of at least 0.15 eV. Its barrier is r²SCAN's highest saddle over the start, with no zero-point energy or correction for images. Where it has several, those within 0.1 eV of that one were tested too, and some lower ones, as where its prefactor is large. Its rate adds the waiting time over any of them that lengthens the wait by a quarter or more in some method. An untested one may still be the slowest. A rate is along that one way, and counts no time in any minimum but the start. A hop's end may fall further. A single hop may be undone, so these aren't the activation energies of diffusion. Climbing-image nudged elastic bands (NEBs) ran towards the likeliest neighbouring minima. A saddle was sought at each hump, and any that converged was relaxed down both sides, until saddles, or NEBs with no hump, joined the two ends, or a few rounds had run. The lowest hops found are given, with each sort of end in turn. Rates are from harmonic transition-state theory with quantum modes and no thermal expansion, times Skodje and Truhlar's tunnelling factor for a parabolic barrier. A prefactor is one saddle's rate divided by exp(−barrier/kT), so it includes the zero-point energy, which the barrier leaves out. Every method's rate has r²SCAN's prefactor, in which any other mode within 15 cm⁻¹ of zero counts as 15. The modes are the whole cell's, at the lower cutoff. Structures and charges are r²SCAN's. A metal counts as bonded to O and to H within 2.65 and 2.45 Å for In and 2.65 and 2.45 Å for Mg. A bond to O is broken or made if it passes that by 0.15 Å on both sides. Coordinates are in Å from the O, the vacant site, the H or the middle of two H.", "film's_making": "The film is modelled by 6 cubic and periodic cells of 145 atoms, with no surface and no hydrogen of their own. They're fully oxidised (In at +3, Mg at +2), so no cation dopes them, and they have no carriers. A learned potential cooled each from a melt, at 30 K/ps from 1,900 to 700 K, at no pressure. Its cations began mixed at random, and cells so small can't show whether they would separate. 2 more of this film's cells were dropped for beginning to crystallise. r²SCAN relaxed the cells to zero pressure, though a cube keeps a shear stress, mostly of 1 to 2 GPa, and aged them: it put a vacancy (neutral, and +2) or a proton at each O, or a hydride beside each metal atom, relaxed, undid that and relaxed again, and kept forms that were over 0.04 eV lower with no O–O or metal–metal bond. A wider search can still find lower ones. A sputtered or ALD film isn't made so, and its structure may differ.", "known_errors": "A random sample of defects was repeated, across some tens of amorphous oxides of In or Sn with various other cations. At the same structures, 55 r²SCAN barriers differed in VASP by 0.04 eV (root mean square; 5% of their mean). Against the RPA at the same structures, 227 barriers differed by 14% of their mean in r²SCAN, 8% in HSE06, 7% in DD-PBE0 and 18% in HISS (root mean squares). On average r²SCAN's were 7% lower, and HISS's 7% higher. The following tests are of the same methods in amorphous In–Ga–Zn oxides, and not in this film. At 34 sites r²SCAN's search was repeated with twice the effort and another seed. Of their 50 lowest barriers, 37 stayed within 0.05 eV. The rest moved by a median of 24%, and three several-fold, mostly as the defect began in another form. At the full cutoff and with opposite finite differences, 12 hops' r²SCAN prefactors moved by 0.08 of a decade (root mean square; 20%), but the harmonic approximation itself wasn't tested. Converged again in cells eight times as large, in r²SCAN at the lower cutoff, 61 barriers moved by 0.10 eV (root mean square; 12% of their mean), and most where the defect rearranges the film widely. Nine more had saddles whose filled level lay over r²SCAN's conduction edge or within 0.3 eV of it, and at least four of those ionised. Even with their electrons kept at the defect, the nine fell by 25% on average (17% in HSE06 at those structures), and two by over 75%. ", "lab_check": "Nothing that this method gives for defects in this film has been checked against measurements. Against six measured amorphous oxides with Sn or Mg, HSE06's gaps were on average 31% too narrow, and HISS's and DD-PBE0's 12 and 15% off (root mean squares). What follows is of the same method in oxides of In, Ga and Zn alone. We found no measured barrier or rate that is known to be this defect's, so these values are unchecked. Models of films' anneals and transistors' drift that were built on like calculations have missed their tests against measurements.", "cell": {"atoms": "In50 Mg10 O85", "side_Å": 12.32, "film's_density_g/cm³": 6.47}, "site": "cell 3, site 125 (In3Mg), an O that was chosen at random, apart from its cell's others", "charges": [{"charge": "+2", "start": {"vacant_O_site_in_the_perfect_film": {"its_metals_(and_how_many_O_each_has)": "Mg at 2.05 Å (5 O), In at 2.07 Å (5 O), In at 2.32 Å (6 O), In at 2.35 Å (6 O)", "Bader_charge_e": -1.37, "electron's_potential_energy_over_the_mean_at_O_eV": 0.09}}, "search": "21 relaxations at neighbouring places, 42 NEBs and 42 saddles", "hops": [{"hop": "the vacancy moves", "saddles_on_the_way": 5, "at_the_highest": "a rearrangement on the way", "film's_change": {"furthest_move": "O by 2.21 Å", "move_over_0.5_Å": "15 O, 4 In and 3 Mg", "bonds_broken": "12 In–O and 4 Mg–O", "bonds_made": "11 In–O and 5 Mg–O"}, "saddle": {"its_unstable_mode_moves_most": "O", "moving_O's_metals": "Mg at 1.93 Å (4 O), In at 2.03 Å (5 O), In at 2.14 Å (5 O)", "atoms_within_3.5_Å_of_the_moving_O_xyz": "O 0.00 0.00 0.00; Mg -0.85 -0.11 1.73; In -0.08 -1.03 -1.75; In 1.59 1.41 -0.25; O 0.55 1.64 -2.20; O 2.54 0.26 1.15; O -2.68 -0.33 0.96; Mg -0.94 2.48 -1.09; O 0.37 2.93 0.54; O 2.13 -1.22 -1.74; In 2.57 -1.67 0.30; O -0.19 -3.07 -1.18; O -1.37 1.51 2.72; O -2.14 -1.46 -2.20; O 0.25 -0.69 3.34; In -3.30 -0.14 -1.10", "imaginary_wavenumber_cm⁻¹": 87}, "end": {"metals_about_the_emptied_site": "In4"}, "end_over_the_start_eV": {"r²SCAN": -0.26, "HSE06": -0.01, "DD-PBE0": 0.0, "HISS": 0.29, "HSE06, relaxed": -0.02}, "barrier_eV": {"r²SCAN": 0.66, "HSE06": 0.68, "DD-PBE0": 0.68, "HISS": 0.72, "HSE06, relaxed": 0.68}, "barrier's_range_across_methods": {"eV": 0.06, "percent_of_their_mean": 9}, "zero-point_change_eV": -0.02, "other_saddles_that_slow_it": [{"over_r²SCAN's_highest_eV": {"r²SCAN": -0.08, "HSE06": 0.09, "DD-PBE0": 0.1, "HISS": 0.28}, "imaginary_wavenumber_cm⁻¹": 58, "zero-point_change_eV": -0.09, "prefactor_THz": {"100 °C": 110.0, "250 °C": 80.0, "400 °C": 69.0}}, {"over_r²SCAN's_highest_eV": {"r²SCAN": -0.08, "HSE06": 0.0, "DD-PBE0": 0.01, "HISS": 0.1}, "imaginary_wavenumber_cm⁻¹": 55, "zero-point_change_eV": -0.06, "prefactor_THz": {"100 °C": 79.0, "250 °C": 65.0, "400 °C": 60.0}}, {"over_r²SCAN's_highest_eV": {"r²SCAN": -0.13, "HSE06": 0.11, "DD-PBE0": 0.11, "HISS": 0.36}, "imaginary_wavenumber_cm⁻¹": 159, "zero-point_change_eV": -0.11, "prefactor_THz": {"100 °C": 320.0, "250 °C": 210.0, "400 °C": 170.0}}], "rates": {"100 °C": {"prefactor_THz": 25.0, "log10_of_the_rate_per_second": {"r²SCAN": 4.5, "HSE06": 3.3, "DD-PBE0": 3.3, "HISS": -0.2, "HSE06, relaxed": 3.4}, "range_in_decades": 4.7}, "250 °C": {"prefactor_THz": 24.0, "log10_of_the_rate_per_second": {"r²SCAN": 7.0, "HSE06": 6.1, "DD-PBE0": 6.1, "HISS": 3.7, "HSE06, relaxed": 6.1}, "range_in_decades": 3.2}, "400 °C": {"prefactor_THz": 24.0, "log10_of_the_rate_per_second": {"r²SCAN": 8.4, "HSE06": 7.7, "DD-PBE0": 7.6, "HISS": 5.9, "HSE06, relaxed": 7.7}, "range_in_decades": 2.4}}, "notes": ["Its rates count the other saddles given too, while the barrier and the prefactor beside them are those of r²SCAN's highest alone. A height over it is from single points at both saddles, as the search left them, with spin tested only at a narrow gap. Relaxed HSE06 takes HSE06's."]}, {"hop": "the vacancy moves", "saddles_on_the_way": 5, "film's_change": {"furthest_move": "O by 2.91 Å", "move_over_0.5_Å": "19 O, 5 In and 4 Mg", "bonds_broken": "16 In–O and 5 Mg–O", "bonds_made": "13 In–O and 6 Mg–O"}, "saddle": {"its_unstable_mode_moves_most": "O", "moving_O's_metals": "Mg at 1.98 Å (4 O), In at 2.18 Å (5 O), In at 2.33 Å (6 O), In at 2.60 Å (5 O)", "atoms_within_3.5_Å_of_the_moving_O_xyz": "O 0.00 0.00 0.00; Mg 1.32 1.23 0.82; In -1.49 -0.81 1.38; In -1.08 0.97 -1.82; In 0.94 -2.42 -0.17; O -1.18 -2.47 0.09; O 1.88 1.78 -1.03; O 0.08 -0.41 -2.93; O -0.04 -1.03 2.80; In 2.04 0.23 -2.41; O -2.76 -0.39 -1.57; O -2.76 0.81 1.42; O 0.49 2.66 1.83; O 2.13 -1.78 -1.83", "imaginary_wavenumber_cm⁻¹": 80}, "end": {"metals_about_the_emptied_site": "In3Mg"}, "end_over_the_start_eV": {"r²SCAN": 0.05, "HSE06": 0.14, "DD-PBE0": 0.15, "HISS": 0.25}, "barrier_eV": {"r²SCAN": 0.71, "HSE06": 0.92, "DD-PBE0": 0.93, "HISS": 1.18, "HSE06, relaxed": 0.89}, "barrier's_range_across_methods": {"eV": 0.46, "percent_of_their_mean": 50}, "zero-point_change_eV": -0.09, "other_saddles_that_slow_it": [{"over_r²SCAN's_highest_eV": {"r²SCAN": -0.05, "HSE06": -0.24, "DD-PBE0": -0.25, "HISS": -0.45}, "imaginary_wavenumber_cm⁻¹": 87, "zero-point_change_eV": -0.02, "prefactor_THz": {"100 °C": 25.0, "250 °C": 24.0, "400 °C": 24.0}}], "rates": {"100 °C": {"prefactor_THz": 110.0, "log10_of_the_rate_per_second": {"r²SCAN": 4.1, "HSE06": 1.6, "DD-PBE0": 1.5, "HISS": -1.9, "HSE06, relaxed": 2.0}, "range_in_decades": 6.0}, "250 °C": {"prefactor_THz": 72.0, "log10_of_the_rate_per_second": {"r²SCAN": 6.7, "HSE06": 5.0, "DD-PBE0": 4.9, "HISS": 2.5, "HSE06, relaxed": 5.3}, "range_in_decades": 4.2}, "400 °C": {"prefactor_THz": 62.0, "log10_of_the_rate_per_second": {"r²SCAN": 8.1, "HSE06": 6.9, "DD-PBE0": 6.8, "HISS": 5.0, "HSE06, relaxed": 7.1}, "range_in_decades": 3.2}}, "notes": ["At the end, relaxing in HSE06 led to another structure, with a move of 0.5 Å, so that has no value.", "Its rates count the other saddle given too, while the barrier and the prefactor beside them are those of r²SCAN's highest alone. A height over it is from single points at both saddles, as the search left them, with spin tested only at a narrow gap. Relaxed HSE06 takes HSE06's."]}, {"hop": "the vacancy moves", "saddles_on_the_way": 5, "film's_change": {"furthest_move": "O by 1.76 Å", "move_over_0.5_Å": "39 O, 17 In and 5 Mg", "bonds_broken": "22 In–O and 6 Mg–O", "bonds_made": "21 In–O and 4 Mg–O"}, "saddle": {"its_unstable_mode_moves_most": "O", "moving_O's_metals": "In at 2.00 Å (5 O), In at 2.03 Å (5 O), In at 2.06 Å (6 O)", "atoms_within_3.5_Å_of_the_moving_O_xyz": "O 0.00 0.00 0.00; In 0.64 -1.42 -1.25; In -1.50 1.35 -0.17; In 0.84 0.31 1.85; O -0.89 -2.55 -0.37; O -1.24 1.17 2.14; O 0.90 2.44 1.05; O 2.61 0.23 -1.16; O 1.36 -1.92 1.74; O -0.32 2.37 -1.70; In 1.82 2.19 -1.31; O -2.98 0.34 -1.20; In -0.61 -2.69 1.83", "imaginary_wavenumber_cm⁻¹": 45}, "end": {"metals_about_the_emptied_site": "In4"}, "end_over_the_start_eV": {"r²SCAN": -0.12, "HSE06": -0.01, "DD-PBE0": 0.0, "HISS": 0.12, "HSE06, relaxed": -0.04}, "barrier_eV": {"r²SCAN": 0.91, "HSE06": 1.07, "DD-PBE0": 1.08, "HISS": 1.29, "HSE06, relaxed": 1.06}, "barrier's_range_across_methods": {"eV": 0.38, "percent_of_their_mean": 35}, "zero-point_change_eV": -0.08, "rates": {"100 °C": {"prefactor_THz": 70.0, "log10_of_the_rate_per_second": {"r²SCAN": 1.6, "HSE06": -0.6, "DD-PBE0": -0.7, "HISS": -3.6, "HSE06, relaxed": -0.5}, "range_in_decades": 5.2}, "250 °C": {"prefactor_THz": 53.0, "log10_of_the_rate_per_second": {"r²SCAN": 5.0, "HSE06": 3.4, "DD-PBE0": 3.4, "HISS": 1.3, "HSE06, relaxed": 3.5}, "range_in_decades": 3.7}, "400 °C": {"prefactor_THz": 47.0, "log10_of_the_rate_per_second": {"r²SCAN": 6.9, "HSE06": 5.7, "DD-PBE0": 5.6, "HISS": 4.0, "HSE06, relaxed": 5.7}, "range_in_decades": 2.9}}}], "notes": ["The search also has a saddle that r²SCAN converged from a structure to which HSE06 had carried a higher one."]}, {"charge": "0", "start": {"vacant_O_site_in_the_perfect_film": {"its_metals_(and_how_many_O_each_has)": "Mg at 2.05 Å (5 O), In at 2.07 Å (5 O), In at 2.32 Å (6 O), In at 2.35 Å (6 O)", "Bader_charge_e": -1.37, "electron's_potential_energy_over_the_mean_at_O_eV": 0.09}, "trapped_electrons": {"of_the_highest_filled_level": "In with 4 O has 27% (and gains 0.76 e)"}}, "search": "14 relaxations at neighbouring places, 10 NEBs and 12 saddles", "ionising": "It can give electrons to the conduction band. In r²SCAN the lowest such way found has its top 0.03 eV over the start. That is only an upper bound, and has no rate, since the band lies well over its true edge at this k-point.", "hops": "None with a converged saddle and its electrons trapped all the way was found within about 3.5 eV, which doesn't show that there is none.", "notes": ["The search went on past any minimum in which its electrons stayed on the same two metals, or in the same lone pair of a Sn, Sb or Ge, and counted that as its own site."]}], "note_on_the_runs": "A run of rough relaxations has up to four, with the time of all and the steps of the longest.", "run_times": ["rough r²SCAN relaxations of a search, in our DFT code, 12 runs (144 atoms): 72 to 847 s each on 4 vCPUs (AMD EPYC, Intel Xeon).", "rough r²SCAN bands, with their saddles and descents, in our DFT code, 52 runs (144 atoms): 173 to 4,542 s each on 4 vCPUs (AMD EPYC, Intel Xeon).", "r²SCAN saddle search and single point, in our DFT code, 5 runs (144 atoms): 141 to 567 s each on 8 vCPUs (AMD EPYC, Intel Xeon).", "HSE06 saddle search and single point, in our DFT code, 4 runs (144 atoms): 26 to 46 s each on one H100.", "a rough r²SCAN saddle and its descents, in our DFT code (144 atoms): 287 s on 4 vCPUs (AMD EPYC).", "single points in HSE06, DD-PBE0, HISS, with the search for lower states, in our DFT code, 6 runs (144 atoms): 34 to 56 s each on one H100.", "r²SCAN relaxation and single point, in our DFT code, 3 runs (144 atoms): 450 to 459 s each on 8 vCPUs (Intel Xeon).", "HSE06 relaxation and single point, in our DFT code, 3 runs (144 atoms): 20 to 26 s each on one H100.", "the whole cell's rough r²SCAN force constants, by finite differences, in our DFT code, 7 runs (144 atoms): 131 to 167 s each on one H100.", "single points in r²SCAN, HSE06, DD-PBE0, HISS, with the search for lower states, in our DFT code, 5 runs (144 atoms): 36 to 41 s each on one H100."]}